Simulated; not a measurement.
{"formula": "Zr2VMn3", "space_group": "P6_3/mmc", "property": "orbital make-up of the electronic states", "method": {"name": "r²SCAN, with Löwdin's projections of the states", "program": "our DFT code", "known_error": "In our tests on 61 crystals, our DFT code and VASP agreed within 0.05 eV on a centre and 1 point on a share nine times in ten, but another choice of orbitals often changes a share by 10 to 60% of itself, and typically moves a centre by 0.1 eV, or by 0.3 for an early metal's d and 0.7 for a metal's p."}, "notes": ["Our DFT code projects the states on free atoms' orbitals, made orthogonal by Löwdin's method, and our own script averages over energy, so counts and shares are approximate.", "A shell's centre is the mean energy of the middle 80% of its filled states, over all its element's atoms, and its marks are the means around their 10% and 90% points. Its count includes its share of the bonds, so a formally empty shell has one too.", "Energies are from the Fermi level, and states are counted down to −12 eV, or −17 for Zr 4d and V 3d. A shell may have gaps between its marks, so its centre is a mean and needn't be a level. Weight in a distant band can pull a mark far out, and the centre too.", "Densities of states are of both spins, and are converged to about 5%, except beside narrow peaks and in dips. Those at the Fermi level are averaged over about 0.1 eV, so beside a steep edge they take in its tail.", "The rest of the states lies in shells that aren't named, such as most elements' outer s, or in no orbital, as between the atoms. Most metals' empty p shells aren't projected on, so their neighbours' counts and shares take in part of that weight.", "The remaining notes are on the crystal's structure and ground state.", "r²SCAN can give a metal moments that are too large, or that the real one lacks, and can choose the wrong order."], "caution": "The crystal's structure or ground state is in some doubt; see the notes after the results.", "structure": {"cell": {"a": 5.338, "c": 8.052}, "sites": [["Zr", "4f", "1/3", "2/3", 0.0617], ["V", "2a", 0, 0, 0], ["Mn", "6h", 0.8306, 0.6612, 0.25]], "relaxed_in": "r²SCAN", "starting_structure": "a guess, made by putting other elements into another crystal's structure, and relaxing or resizing it with learned potentials"}, "values": {"filled_shells": {"Zr 4d": {"electrons_per_atom": 3.2, "centre_eV": -1.84, "lower_mark_eV": -3.7, "upper_mark_eV": -0.5}, "V 3d": {"electrons_per_atom": 3.9, "centre_eV": -1.81, "lower_mark_eV": -3.3, "upper_mark_eV": -0.7}, "Mn 3d": {"electrons_per_atom": 5.7, "centre_eV": -2.34, "lower_mark_eV": -3.6, "upper_mark_eV": -0.8}}, "states_at_the_fermi_level_per_eV_per_atom": 0.7, "mean_states_per_eV_per_atom_in_ranges_from_the_fermi_level": {"−1.5 to 0 eV": 1.11, "−0.3 to 0 eV": 0.72, "0 to 0.3 eV": 0.88, "0 to 1.5 eV": 1.0}, "shares_at_the_fermi_level_percent": {"Mn 3d": 35, "Zr 4d": 31, "V 3d": 15, "the rest": 19}, "states_at_the_fermi_level_per_eV_per_atom_of_its_element": {"Zr 4d": 0.66, "V 3d": 0.65, "Mn 3d": 0.49}}, "ground_state": {"method": "r²SCAN", "program": "our DFT code", "energy_above_hull_meV_per_atom": 5, "magnetic_order": "ferrimagnetic", "kind_of_order_is_decided_in_this_method": false}, "notes_on_the_results": {"notes": ["Within 1.5 eV of the Fermi level the density of states, per eV and atom and averaged over about 0.1 eV, is highest (1.65) at −1.05 eV. Within 1.5 eV of the Fermi level it is lowest (0.68) at +0.45 eV.", "The remaining notes are on the crystal's structure and ground state.", "The magnetic order is undecided, since the lowest states are too close to rank with confidence."]}, "run_times": {"this_property": ["Our DFT code, r²SCAN single point with density of states (12 atoms, 320 k-points, 1,568-point k-mesh for the density of states, spin-polarised): 34 s on 16 vCPUs (AMD EPYC)."]}}